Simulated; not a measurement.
{"formula": "ScTa2(P2O7)3", "space_group": "P2_1/c", "property": "magnetic ground state among collinear orders", "method": {"name": "r²SCAN", "program": "dft", "known_error": "On oxides and halides that come out as metals without a U in our tests, it told rightly whether a magnet has a net moment or is an antiferromagnet in 25 of 44, and gave moments to 32 of 38 that have no magnetic order. Its competing phases and elements may have used any of our builds. Put on one zero, their energies agreed within 0.13 meV per atom in nine of ten, but about one magnetic run in fifty ended in another state."}, "notes": ["The moments are spins alone, and a site's is that within a sphere whose radius is about 0.4 of its atom's shortest bond.", "The values with spin–orbit coupling rest on a further run, with no atom moved and the spins started along c. All the others leave it out.", "The polarisation is averaged over about 0.1 eV.", "Without a U, r²SCAN can turn an insulating oxide or halide with moments into a metal.", "r²SCAN can give a metal moments that are too large, or that the real one lacks, and can choose the wrong order."], "caution": "Some of these results are doubtful; see the notes after them.", "structure": {"cell": {"a": 6.572, "b": 8.053, "c": 16.803, "beta": 111.9}, "sites": [["Sc", "2a", 0, 0, 0], ["Ta", "4e", 0.2958, 0.0215, 0.333], ["P", "4e", 0.1774, 0.6072, 0.337], ["P", "4e", 0.2072, 0.1109, 0.517], ["P", "4e", 0.4561, 0.6067, 0.6677], ["O", "2c", 0, 0, 0.5], ["O", "4e", -0.0098, 0.0709, 0.2529], ["O", "4e", 0.1346, 0.5118, 0.4052], ["O", "4e", 0.1646, 0.2205, 0.0436], ["O", "4e", 0.2031, 0.7064, 0.8539], ["O", "4e", 0.2377, 0.1112, 0.4308], ["O", "4e", 0.2736, 0.6279, 0.5829], ["O", "4e", 0.3722, 0.5733, 0.7399], ["O", "4e", 0.3824, 0.249, 0.3073], ["O", "4e", 0.4086, 0.5562, 0.3337], ["O", "4e", 0.395, 0.0221, 0.5853]], "relaxed_in": "r²SCAN", "starting_structure": "a guess, made by putting other elements into another crystal's structure, and relaxing or resizing it with learned potentials"}, "values": {"magnetic_order": "ferromagnetic", "kind_of_order_is_decided_in_this_method": false, "net_moment_μB_per_formula_unit": 1.0, "magnetisation_T": 0.028, "site_moments_μB": {"Ta": 0.2}, "spin_polarisation_at_fermi_level_percent": 100, "whole_band_gap_of_the_insulating_spin_eV": 4.86, "with_spin_orbit": {"sizes_of_spin_moments_μB": {"Ta": 0.19}, "net_spin_moment_μB_per_formula_unit": 0.92}, "without_it_on_the_same_k_points": {"sizes_of_spin_moments_μB": {"Ta": 0.2}, "net_spin_moment_μB_per_formula_unit": 1.0}, "list_of_orders": [{"order": "parallel spins", "energy_meV_per_magnetic_atom": 0}, {"order": "spins opposed in none of the Ta–Ta pairs at 5.25 Å, none at 5.57 Å, all at 6.06 Å and all at 6.57 Å", "energy_meV_per_magnetic_atom": 0.6}, {"order": "spins opposed in all of the Ta–Ta pairs at 5.25 Å, none at 5.57 Å, none at 6.06 Å and none at 6.57 Å", "energy_meV_per_magnetic_atom": 3.7}, {"order": "spins opposed in all of the Ta–Ta pairs at 5.25 Å, none at 5.57 Å, all at 6.06 Å and all at 6.57 Å", "energy_meV_per_magnetic_atom": 5.1}]}, "ground_state": {"method": "r²SCAN", "program": "dft", "energy_above_hull_meV_per_atom": 15}, "notes_on_the_results": {"notes": ["By their coarse meshes of k-points, the list's energies can be several meV off.", "The magnetic order is undecided, since the lowest states are too close to rank with confidence. The values are for one of them.", "This is the lowest state found from 14 collinear starts. The list's distances and energies, per Ta, are from rougher runs with fewer k-points, on the structure relaxed from parallel spins. The list leaves out further states, from +9.3 up.", "The ground state's Fermi level lies about 0.3 eV above a gap of about 4.1 eV, with 2 electrons between them for every 60 atoms. A functional without exact exchange, or a high symmetry, can spread out a carrier that the real crystal traps. It is a half-metal, with its gap in the minority spin."]}}